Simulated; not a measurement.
{"formula": "Zr3Te4", "space_group": "C2/m", "property": "Bader charges", "method": {"name": "r²SCAN+rVV10, with Bader's analysis of the density", "program": "our DFT code", "known_error": "In our tests on over 100 crystals, our DFT code's and VASP's mean charges of an element differed by 0.01 e in the median, and by about 0.3 e at most, in perchlorates, where our DFT code's match a calculation with all the electrons."}, "notes": ["Sites are numbered by element in the order of the structure's list, and are given only where an element's atoms differ by 0.05 e or more.", "A Bader charge is not an oxidation state: in a salt it's usually smaller, and in an alloy it also counts how the atoms share the space.", "Our own script averages the atoms' charges, and gives any maximum of the density on a bond between two like atoms of a non-metal or metalloid to those atoms.", "Electrons between the atoms, as in an electride, count as an atom's unless the density has a maximum there.", "The values leave out spin–orbit coupling."], "caution": "The crystal's structure or ground state is in some doubt; see the notes after the results.", "values": {"mean_charges_e": {"Zr": 1.46, "Te": -1.09}, "charges_of_unlike_sites_e": {"Zr1": 1.5, "Zr2": 1.44}, "mean_basin_volumes_Å3": {"Zr": 16.3, "Te": 35.4}}, "structure": {"cell": {"a": 15.134, "b": 3.926, "c": 7.294, "beta": 118.45}, "sites": [["Zr", "2a", 0, 0, 0], ["Zr", "4i", 0.2494, 0, 0.3022], ["Te", "4i", 0.1031, 0, 0.449], ["Te", "4i", 0.3643, 0, 0.0412]], "relaxed_in": "r²SCAN+rVV10", "starting_structure": "a guess, made by putting other elements into another crystal's structure, and relaxing or resizing it with learned potentials"}, "ground_state": {"method": "r²SCAN+rVV10", "program": "our DFT code", "energy_above_hull_meV_per_atom": 14, "magnetic_order": "none"}, "notes_on_the_results": {"notes": ["The remaining notes are on the crystal's structure and ground state.", "Another structure of this formula, one built by analogy with a form of Hf₃Te₄, in space group P6_3/m, lies 13 meV per atom below the crystal."]}, "run_times": {"this_property": ["Our DFT code, r²SCAN+rVV10 single point with Bader charges (7 atoms, 525 k-points): 11 s on 16 vCPUs (AMD EPYC)."]}}